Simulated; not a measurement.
{"series": "Substitutional Cu at the prismatic ⟨a⟩ edge dislocation in hcp elements", "what_changes": "the host", "about": "These values are gathered from the members' own records, and the series may have further members that aren't given here. A pair of members is compared in the methods that have both. The methods disagree on it if two put it in opposite orders, each by more than any stated margin, and it's otherwise too close to tell if one is within that margin. Signs are counted likewise. A percentage is null where the mean size is within the margin. Agreement between methods doesn't show that they're right.", "quantities": [{"quantity": "the binding energy at the best place found, in eV (positive for attraction)", "methods_and_checks": ["Plane-wave PAW DFT, on periodic arrays of dislocations 1 to 4 nm apart. PBEsol relaxed the structures, or RPBE those of Fe, Co and Ni, and the other methods are single points. This kind of calculation narrowly missed its check against measurements. r²SCAN gave 9 of 13 bindings within a factor of 1.5 (median error 18%), while H in Al, N in Fe, O in Ta and Ag in Al were 36 to 70% too weak. Differences between like cases had 13 of 16 signs right, but a median error of 53%, where 50% was allowed. That covers only the hosts Al, Fe, Ni, Cu, Ag, Ta and W."], "members": [{"member": "Ti", "RPBE": 0.6}, {"member": "Co", "note": "Its record lists doubts."}, {"member": "Zr"}, {"member": "Ru"}]}]}